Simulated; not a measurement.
{"property": "cleavage with guests", "host": "MoSi2", "host_structure": "C11b", "plane": "(0 0 1)", "guest": "Co on Mo sites", "coverage": "2.44 per nm², which is 1 in 4 of the plane's own cells", "series": ["The cleavage of C11b MoSi2 on (0 0 1), with guests on Mo sites, 1 in 4 cells", "The cleavage of C11b MoSi2 on (0 0 1), with Co on Mo sites"], "definition": "The guests lie in an ordered sheet at the cut. The work of separation is the energy to part the crystal at a cut, per unit area, and so is the sum of the two new faces' energies. The rigid one moves the two sides apart with no atom relaxed, and the traction is its slope with the opening. The relaxed work's change for each guest is the guest's energy on the new face less that in the crystal, which is the segregation energy in Rice and Wang's theory of embrittlement. A negative one weakens the crystal. The number of guests is fixed, as in a fast fracture, and every cell is neutral. The relaxed work takes them from their lowest form in the crystal to their lowest on a face, and the rigid one parts the crystal as it has relaxed around them. The rigid values are those of one cut. The cut one layer further along, or one that leaves the guests on the other half, can be weaker. Other defects of the same atoms in the crystal, such as an interstitial guest beside a vacancy, weren't searched, and may be lower. The z axis is the plane's normal, so a slab's upper face is (0 0 1).", "method": "r²SCAN in VASP 6.6.1 (a patched build), on 36 sites that are 11.7 Å thick, in a cell of 6.40 × 6.40 Å, with about 12.5 Å of vacuum once they're apart. The learned potential PET-MAD ranked the plane's cuts, of which r²SCAN's lowest was taken, and searched the clean faces for a reconstruction in this cell. It then relaxed the guest from the faces' outermost Mo sites, and from each sort of Mo site in the crystal, in 22 relaxations. r²SCAN relaxed the lowest forms, and every value and structure here is DFT's. In the crystal the plane's lattice and the cell's lean were held, and its height relaxed on the coarser mesh, so the traction at no opening isn't quite zero. The guest started from 6 and 2 μB, which VASP spreads over all its valence electrons, so that its d shell gets under half. In the guest's relaxations, the host's own atoms were given moments only on a face whose clean form has some. Proposed forms in which a layer peels off were left out, since in a metastable crystal they begin another phase. So were clean faces on which the search's heat or hard shakes had put an atom on another element's site, or sunk one metal below another, which takes diffusion. The slab's middle, with 12 of its atoms, was held as in the crystal. The rest was relaxed on 16 k-points, and the energy is on 49 k-points, with Methfessel–Paxton smearing of 0.2 eV and, where its faces differ, a dipole correction. A relaxation had that only if the slab has a gap and its two vacuum levels differ by over 1 eV. The closed cell has the same points in the plane, and its cut was opened by lengthening its third vector, with fewer points along that as it opens, which can move the curve's tail by up to 3% of the work. All values are from plane waves to 600 eV and the PAW datasets Mo_sv_GW, Si and Co_sv_GW. Stresses were corrected for the basis's Pulay stress. Moments, parallel on each face, were tried on any d elements among the atoms that lose bonds. A magnetic state is given if it's over 4 meV lower, so where moments are just setting in, a traction can be too high by a few per cent of the peak. PBEsol, RPBE and r²SCAN+rVV10 repeated the key energies, and the traction at r²SCAN's peak, as single points on its structures, strained to their own lattices, but for r²SCAN+rVV10, which is on r²SCAN's. The other functionals had the starting moments of r²SCAN's magnetic states, and tried no others. Bader's charges are from critic2. Neighbours are listed out to 3.14 Å, or to 1.22 times the nearest one's distance if that is more, and gaps are those on the k-mesh. There is no spin–orbit coupling, zero-point motion or temperature.", "known_errors": "Values of this sort haven't been checked against measurements. In a few tests, a finer k-mesh, a thicker slab or single points in a second code, our DFT code, moved a guest's change in the relaxed work by about 0.01 eV, or under 1% of its cell's work. A harder search of 9 random cases moved none by over 0.01 eV. Those forms are included, but a face, or a guest on a site, may have a lower one too. The changes in the rigid work and the traction depend far more on the guest's form, and on how it lies to the cut: with N in AlN, two equally low forms give the first as 0.0 and −1.0 eV. ", "doubts": ["Some of these results are doubtful; see the notes after them."], "change_in_the_relaxed_work_eV_per_guest": {"r2SCAN": -1.71, "PBEsol": -1.7, "RPBE": -1.58, "r2SCAN+rVV10": -1.72}, "agreement_on_that_change": "The methods agree on the sign. They span 0.14 eV, or 8% of their mean size.", "change_in_the_relaxed_work_percent": {"r2SCAN": -13.6, "PBEsol": -12.7, "RPBE": -13.9, "r2SCAN+rVV10": -12.3}, "change_in_the_rigid_work_eV_per_guest": {"r2SCAN": -1.33, "PBEsol": -1.17, "r2SCAN+rVV10": -1.34}, "change_in_the_peak_traction_percent": {"r2SCAN": -5.7, "PBEsol": -7.0, "RPBE": -7.0, "r2SCAN+rVV10": -5.6}, "agreement_on_the_traction's_change": "The methods agree on the sign. They span 1.4 percentage points, or 22% of their mean size.", "relaxed_work_of_separation_J_per_m2": {"with_guests": {"r2SCAN": 4.26, "PBEsol": 4.61, "RPBE": 3.74, "r2SCAN+rVV10": 4.8}, "clean": {"r2SCAN": 4.93, "PBEsol": 5.27, "RPBE": 4.35, "r2SCAN+rVV10": 5.48}}, "peak_traction_GPa": {"with_guests": {"r2SCAN": 33.3, "PBEsol": 33.3, "RPBE": 29.9, "r2SCAN+rVV10": 34.3}, "clean": {"r2SCAN": 35.4, "PBEsol": 35.8, "RPBE": 32.2, "r2SCAN+rVV10": 36.3}}, "cut": {"bonds_broken_in_the_cell": "8 Mo–Si of 2.62 Å, 16 Si–Si of 2.63 Å", "outermost_atoms": "4 Si on both faces", "gap_between_its_atomic_planes_ang": 1.33}, "perfect_crystal_r2SCAN": {"space_group": "I4/mmm (139)", "conventional_cell_to_which_the_indices_refer": {"a_ang": 3.202, "c_ang": 7.817}, "atoms": [{"element": "Si", "neighbours_ang": "1 Si at 2.575, 4 Mo at 2.605, 1 Mo at 2.621, 4 Si at 2.628", "bader_charge_e": -0.05}, {"element": "Mo", "neighbours_ang": "8 Si at 2.605, 2 Si at 2.621", "bader_charge_e": 0.09}]}, "guest_in_the_crystal_r2SCAN": {"distance_from_the_cut's_middle_ang": 1.93, "neighbours_ang": "8 Si at 2.572, 2 Si at 2.609", "bader_charge_e": -0.15, "moment_muB": 1.12, "expansion_along_the_normal_ang": -0.05, "starts_on_the_coarser_mesh": [{"start": "one of the search's, from 6 μB on the guest", "ended": "as the one given"}, {"start": "one of the search's, from 2 μB on the guest", "energy_eV": 0.0}], "structure": {"cell_ang": [[6.404, 0.0, 0.0], [0.0, 6.404, 0.0], [-1.601, -1.601, 11.672]], "atoms_ang": ["Si 0.000 0.000 0.642", "Mo 1.595 -1.607 1.931", "Si 0.002 -0.002 3.227", "Si 1.602 -1.600 4.560", "Mo 3.208 -3.208 5.847", "Si 1.601 -1.601 7.128", "Si 3.220 -3.220 8.461", "Si 3.220 -3.220 10.992", "Si 0.000 3.202 0.664", "Mo 1.595 1.607 1.934", "Si 0.001 3.203 3.229", "Si 1.603 1.599 4.554", "Mo 3.208 0.006 5.850", "Si 1.601 1.601 7.139", "Si 3.220 0.018 8.461", "Mo 4.803 -1.601 9.726", "Si 3.219 0.017 10.993", "Si 3.202 0.000 0.653", "Mo 4.809 -1.607 1.934", "Si 3.201 -0.001 3.221", "Si 4.801 -1.599 4.554", "Mo 6.398 -3.208 5.844", "Si 4.803 -1.601 7.139", "Si 6.387 -3.219 8.460", "Mo 8.005 -4.803 9.726", "Si 6.386 -3.220 10.992", "Si 3.202 3.202 0.642", "Mo 4.809 1.607 1.937", "Si 3.200 3.204 3.227", "Si 4.802 1.600 4.552", "Mo 6.398 0.006 5.847", "Si 4.803 1.601 7.117", "Si 6.386 0.018 8.461", "Mo 8.005 -1.601 9.726", "Si 6.387 0.018 10.992", "Co 4.803 -4.803 9.726"]}}, "guest_on_a_face_r2SCAN": {"face": "upper", "height_over_the_host's_outermost_atom_ang": -1.6, "neighbours_ang": "1 Si at 2.232, 4 Si at 2.444, 4 Si at 2.463", "bader_charge_e": -0.63, "work_function_eV": {"upper_face": 4.84, "lower_face": 4.59}, "starts_on_the_coarser_mesh": [{"start": "one of the search's, from 6 μB on the guest", "energy_eV": 0.01}, {"start": "one of the search's, from 2 μB on the guest", "ended": "as the one given"}], "structure": {"cell_ang": [[6.404, 0.0, 0.0], [0.0, 6.404, 0.0], [0.0, 0.0, 22.9]], "atoms_ang": ["Si -0.001 0.002 6.365", "Mo 1.602 -1.601 7.563", "Si 0.003 -0.002 8.852", "Si 1.602 -1.601 10.159", "Mo 3.203 -3.202 11.446", "Si 1.602 -1.601 12.734", "Si 3.185 -3.184 14.060", "Si 3.500 -3.499 16.569", "Si -0.001 3.199 6.365", "Mo 1.602 1.601 7.566", "Si 0.003 3.203 8.852", "Si 1.602 1.601 10.159", "Mo 3.203 0.000 11.446", "Si 1.602 1.601 12.734", "Si 3.185 -0.019 14.060", "Mo 4.804 -1.601 15.352", "Si 3.500 0.296 16.569", "Si 3.206 0.002 6.365", "Mo 4.804 -1.601 7.566", "Si 3.202 -0.002 8.852", "Si 4.804 -1.601 10.159", "Mo 6.405 -3.202 11.446", "Si 4.804 -1.601 12.734", "Si 6.424 -3.184 14.060", "Mo 8.006 -4.803 15.352", "Si 6.109 -3.499 16.569", "Si 3.206 3.199 6.365", "Mo 4.804 1.601 7.571", "Si 3.202 3.203 8.852", "Si 4.804 1.601 10.159", "Mo 6.405 0.000 11.446", "Si 4.804 1.601 12.734", "Si 6.424 -0.019 14.060", "Mo 8.006 -1.601 15.321", "Si 6.109 0.296 16.569", "Co 4.804 -4.803 14.966"]}}, "clean_slab_r2SCAN": {"work_function_eV": 4.6, "largest_move_from_the_crystal's_sites_ang": 0.11}, "rigid_opening_with_guests_r2SCAN": {"columns": ["opening_ang", "energy_J_per_m2", "traction_GPa", "largest_moment_muB"], "rows": ["0 | 0.0 | -0.03 | 1.12", "0.25 | 0.384 | 26.2 | 1.17", "0.45 | 0.99 | 32.8 | 1.23", "0.55 | 1.322 | 33.3 | 1.26", "0.65 | 1.653 | 32.8 | 1.29", "0.9 | 2.421 | 28.2 | 1.37", "1.4 | 3.516 | 15.2 | 1.32", "2.2 | 4.195 | 4.43 | 1.37", "apart | 4.521 | – | 1.43"]}, "rigid_opening_clean_r2SCAN": {"columns": ["opening_ang", "energy_J_per_m2", "traction_GPa"], "rows": ["0 | 0.0 | 0.0", "0.25 | 0.401 | 27.4", "0.45 | 1.034 | 34.5", "0.58 | 1.489 | 35.4", "0.65 | 1.736 | 35.1", "0.9 | 2.577 | 31.8", "1.4 | 3.857 | 18.7", "2.2 | 4.687 | 5.09", "apart | 5.039 | –"]}, "notes_on_the_results": {"doubts": ["From either of two starts, a single point for RPBE's value kept under half the moments of the state that it repeats, so it may be another magnetic state's."]}, "run_times": ["r²SCAN relaxation of the crystal, in VASP (3 atoms): 440 s on 16 vCPUs (AMD EPYC).", "a search of cuts and their faces on the learned potential PET-MAD (9 atoms): 59 s on 16 vCPUs (Intel Xeon).", "r²SCAN relaxation of a slab, in VASP (9 atoms): 159 s on 16 vCPUs (Intel Xeon).", "r²SCAN trial of moments, in VASP (9 atoms): 284 s on 16 vCPUs (AMD EPYC).", "r²SCAN relaxation of a slab, from a shake, in VASP (9 atoms): 330 s on 16 vCPUs (AMD EPYC).", "a search of faces in a wider cell on the learned potential PET-MAD (36 atoms): 459 s on 16 vCPUs (AMD EPYC).", "r²SCAN relaxation of a slab, in VASP, 3 runs (36 atoms): 299 to 5,067 s each on 32 vCPUs (AMD EPYC).", "r²SCAN trial of moments, in VASP, 3 runs (36 atoms): 1,357 to 1,728 s each on 32 vCPUs (AMD EPYC, Intel Xeon).", "r²SCAN relaxation of a slab, from a shake, in VASP (36 atoms): 1,895 s on 32 vCPUs (AMD EPYC).", "a search of a guest's sites on the learned potential PET-MAD (36 atoms): 78 s on 16 vCPUs (Intel Xeon).", "r²SCAN single point of the closed cell, in VASP, 3 runs (36 atoms): 225 to 2,012 s each on 32 vCPUs (AMD EPYC, Intel Xeon).", "r²SCAN single point of a slab, in VASP, 4 runs (36 atoms): 482 to 4,427 s each on 32 vCPUs (AMD EPYC, Intel Xeon).", "r²SCAN single point of a partly opened cut, in VASP, 14 runs (36 atoms): 621 to 2,549 s each on 32 vCPUs (AMD EPYC, Intel Xeon).", "PBEsol relaxation of the crystal, in VASP (3 atoms): 74 s on 16 vCPUs (AMD EPYC).", "PBEsol single point of the closed cell, in VASP, 3 runs (36 atoms): 348 to 1,797 s each on 32 vCPUs (AMD EPYC, Intel Xeon).", "PBEsol single point of a slab, in VASP, 5 runs (36 atoms): 273 to 2,147 s each on 32 vCPUs (AMD EPYC, Intel Xeon).", "PBEsol single point of a partly opened cut, in VASP, 3 runs (36 atoms): 374 to 2,275 s each on 32 vCPUs (AMD EPYC, Intel Xeon).", "RPBE relaxation of the crystal, in VASP (3 atoms): 117 s on 16 vCPUs (AMD EPYC).", "RPBE single point of the closed cell, in VASP, 3 runs (36 atoms): 337 to 1,779 s each on 32 vCPUs (AMD EPYC, Intel Xeon).", "RPBE single point of a slab, in VASP, 5 runs (36 atoms): 384 to 1,859 s each on 32 vCPUs (AMD EPYC, Intel Xeon).", "RPBE single point of a partly opened cut, in VASP, 3 runs (36 atoms): 376 to 2,197 s each on 32 vCPUs (AMD EPYC, Intel Xeon).", "r²SCAN+rVV10 single point of the closed cell, in VASP, 2 runs (36 atoms): 371 to 1,962 s each on 32 vCPUs (AMD EPYC).", "r²SCAN+rVV10 single point of a slab, in VASP, 4 runs (36 atoms): 496 to 2,155 s each on 32 vCPUs (AMD EPYC).", "r²SCAN+rVV10 single point of a partly opened cut, in VASP, 2 runs (36 atoms): 942 to 2,181 s each on 32 vCPUs (AMD EPYC, Intel Xeon).", "r²SCAN relaxation of the crystal with its guest, in VASP, 3 runs (36 atoms): 1,452 to 1,653 s each on 32 vCPUs (AMD EPYC, Intel Xeon)."]}